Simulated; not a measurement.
{"material": "Ibam SiS₂(100) on C2/c Y₂SiO₅(11-1)", "family": "junctions of semiconductors and insulators", "design": {"substrate": "Y2SiO5", "film": "SiS2", "fit": 1}, "method": "One abrupt interface between two stoichiometric slabs in vacuum, at 0 K, with the film strained to the substrate. Indices are on the axes of each space group's standard setting. Each crystal was relaxed beforehand in r²SCAN+rVV10 in VASP. The learned potential PET-MAD ranked its faces and endings, and with D3 chose the arrangement, and but for magnetic metals and some other magnets set the film's thinning and inner displacements and each slab's far face, which DFT holds as they are. r²SCAN+rVV10 in our DFT code (PAW, 480 eV, dipole correction) relaxed up to 6 Å on each side of the interface, and the same atoms of each slab alone, for up to three pairs of endings. The values are those of the pair with the highest work of separation less the cost of its two cuts, which is the potential's less what the bare slabs gain in DFT. Band edges are those of the unstrained bulk crystals in HSE06, plus any spin–orbit shift from r²SCAN in VASP, lined up by the atoms' potentials in each slab's middle, and followed to the interface along any field there.", "check_against_measurements": {"summary": "The valence offsets were compared with published measurements on 103 pairs, whatever face was measured, and the conduction offsets on 40, many of them derived from measured gaps. They were 0.91 and 0.93 eV off (root mean square). Half of the valence offsets were within 0.38 eV, but 19 missed by over 1 eV, and the worst by 3.9 eV. Sorted afterwards, those with a face that is said to be made neutral by a partly filled plane, or with a warning of a field, did no better than predicting no change, and those with a gap of over 6 eV were about 1.2 eV off. The work and the dipole are unchecked. About a fifth of the library was added after this comparison: most of its magnets, ordered alloys and semimetals, every crystal of over 24 atoms, and those with Pr, Nd or a noble gas.", "properties": {"valence offset": {"bar": "missed, with a mean error in a change of 0.92 eV, against a bar of 0.35 and 1.76 for predicting no change", "least_change_taken_as_resolved": "0.95 eV"}, "conduction offset": {"bar": "missed, with a mean error in a change of 0.70 eV, against a bar of 0.35 and 1.42 for predicting no change", "least_change_taken_as_resolved": "0.95 eV"}}}, "known_limit": "Our DFT code often warns that a k-mesh, which is shifted off Γ, lacks the crystal's symmetry. For 107 bulk crystals with that warning, the HSE06 gaps were within 0.1 eV of VASP's. Its effect on the slabs is untested.", "warnings": ["Only those faces of Y₂SiO₅ that have small cells were tried, so it may have one of lower energy.", "Nothing tests how far the two crystals would react in time, or whether this interface could be grown. Other faces, endings or oxygen contents can give very different values."], "caution": "Some of these results are doubtful; see the notes after them.", "substrate": {"formula": "Y2SiO5", "space_group": "C2/c", "lattice_lengths_A": [14.412, 6.704, 10.377], "face": "(11-1)", "cells_in_the_ending": 1, "outer_planes_before_relaxing": "YO₂, YSiO₃ at 0.9 Å, Y₂O at 1.6 Å, O₂ at 2.1 Å (the cut goes through a plane of YO₃, and leaves it partly filled, with YO₂)", "on_the_relaxed_bare_face": "each element's outermost atom lies at a depth of 0.0 Å for O, 0.3 Å for Y and 1.0 Å for Si", "hse06_gap_eV": 6.56, "r2scan_rvv10_gap_without_spin_orbit_coupling_eV": 5.42, "spin_orbit_coupling_included": true, "bare_ionisation_energy_eV": 6.91, "bare_electron_affinity_eV": 0.35}, "film": {"formula": "SiS2", "space_group": "Ibam", "lattice_lengths_A": [5.58, 9.494, 5.525], "face": "(100)", "cells_in_the_ending": 1, "outer_planes_before_relaxing": "S₂, Si₂ at 1.2 Å, S₂ at 2.3 Å, S₂ at 2.8 Å", "on_the_relaxed_bare_face": "each element's outermost atom lies at a depth of 0.0 Å for S and 1.2 Å for Si", "note": "The lattice lengths are the unstrained crystal's, and the bare levels the strained film's.", "hse06_gap_eV": 3.88, "r2scan_rvv10_gap_without_spin_orbit_coupling_eV": 3.13, "spin_orbit_coupling_included": false, "bare_ionisation_energy_eV": 6.79, "bare_electron_affinity_eV": 2.92}, "fit": "3 cells of SiS₂(100) on 2 of Y₂SiO₅(11-1), with [010] along [112], in 151.7 Å² and 382 atoms; the film is strained by +0.6% and −4.2% in the plane and −0.3% along its normal", "values": {"valence_offset_eV": 1.14, "conduction_offset_eV": -1.54, "work_of_separation_J_per_m2": 0.42, "shortest_distance_across_A": 1.63, "interface_dipole_eV": 1.03, "alignment": "straddling (type I), with the lower conduction edge in SiS₂ and the higher valence edge in SiS₂"}, "standard_errors": {}, "definitions": {"valence_offset_eV": "The film's valence edge less the substrate's.", "conduction_offset_eV": "The film's conduction edge less the substrate's.", "work_of_separation_J_per_m2": "The energy to part the interface into two relaxed slabs, with the film still strained.", "shortest_distance_across_A": "The shortest distance between an atom of the substrate and one of the film.", "interface_dipole_eV": "How far joining raises the film's levels against the substrate's, from where a common vacuum level puts them."}, "search": ["the learned potential PET-MAD, with D3's dispersion, relaxed 32 placings, and has a work of separation of 0.42 J/m² for this one", "Y₂SiO₅ ends, before relaxing and in one cell of its face, in YO₂, YSiO₃ at 0.9 Å, Y₂O at 1.6 Å, O₂ at 2.1 Å (the cut goes through a plane of YO₃, and leaves it partly filled, with YO₂)", "SiS₂ ends, before relaxing and in one cell of its face, in S₂, Si₂ at 1.2 Å, S₂ at 2.3 Å, S₂ at 2.8 Å"], "other_endings": [], "bonding": "shortest distance across 1.63 Å (Si–O, the film's atom first); contacts within 1.17 times their covalent radii and 0.7 Å of both atoms' shortest: Si–O 0.7 per nm² at 1.63 Å, S–Y 3.3 per nm² at 2.91–3.17 Å", "structure": {"cell_A": [[-0.104, 9.545, 0.0], [-15.895, 0.0, 0.0], [0.0, 0.0, 57.6]], "symbols": "O O Y O O Y O Si O Y Y O O O Si O O Si O O O Y Y O Si O Y O O Y O O O O Y O O Y O Si O Y Y O O O Si O O Si O O O Y Y O Si O Y O O Y O O O O Y O O Y O Si O Y Y O O O Si O O Si O O O Y Y O Si O Y O O Y O O O O Y O O Y O Si O Y Y O O O Si O O Si O O O Y Y O Si O Y O O Y O O O O Y O O Y O Si O Y Y O O O Si O O Si O O O Y Y O Si O Y O O Y O O O O Y O O Y O Si O Y Y O O O Si O O Si O O O Y Y O Si O Y O O Y O O O O Y O O Y O Si O Y Y O O O Si O O Si O O O Y Y O Si O Y O O Y O O O O Y O O Y O Si O Y Y O O O Si O O Si O O O Y Y O Si O Y O O Y O O S S Si Si S S S S Si Si S S S S Si Si S S S S Si Si S S S S Si Si S S S S Si Si S S S S Si Si S S S S Si Si S S S S Si Si S S S S Si Si S S S S Si Si S S S S Si Si S S S S Si Si S S S S Si Si S S S S Si Si S S S S Si Si S S S S Si Si S S S S Si Si S S S S Si Si S S S S Si Si S S S S Si Si S S", "substrate_atoms": 256, "positions_from_the_learned_potential_A": [[-4.4, 8.67, 7.27], [-7.03, 3.66, 7.45], [-3.86, 6.62, 7.59], [-7.79, 1.09, 8.37], [-5.33, 1.52, 8.05], [-6.54, 8.83, 8.14], [-2.5, 4.92, 8.07], [-6.71, 2.33, 8.3], [-5.76, 6.56, 8.48], [-3.55, 0.55, 8.85], [-7.48, 5.21, 8.91], [-0.42, 7.51, 8.91], [-3.08, 7.45, 9.42], [-2.62, 2.5, 9.42], [-2.64, 4.13, 9.47], [-6.78, 2.96, 9.84], [-5.4, 8.98, 9.97], [-1.59, 7.93, 9.96], [-1.85, 9.52, 10.18], [-1.24, 4.43, 10.33], [-3.95, 4.66, 10.31], [-4.78, 6.75, 10.83], [-0.73, 1.97, 10.73], [-6.59, 5.56, 10.99], [-5.66, 0.06, 11.46], [-1.39, 7.28, 11.44], [-5.56, 3.55, 11.57], [-7.23, 0.31, 11.62], [-4.78, 1.41, 11.62], [-0.47, 5.4, 12.24], [-5.12, 8.43, 12.38], [-7.54, 3.33, 12.51], [-1.66, 1.48, 12.74], [-4.22, 5.92, 12.91], [-0.94, 8.9, 12.98], [-4.44, 3.38, 13.59], [-2.01, 4.47, 13.59], [-3.67, 1.24, 13.62], [-7.77, 7.06, 13.7], [-3.58, 4.74, 13.83], [-2.77, 8.8, 14.2], [-0.61, 2.8, 14.39], [-4.6, 7.6, 14.44], [-5.35, 0.2, 14.75], [-0.1, 0.33, 14.91], [-7.63, 4.82, 15.1], [-7.74, 6.44, 15.21], [-3.9, 5.29, 15.35], [-2.5, 1.88, 15.47], [-6.61, 0.72, 15.61], [-6.72, 2.35, 15.72], [-6.3, 6.84, 15.9], [-1.05, 6.97, 16.07], [-1.9, 9.11, 16.37], [-5.79, 4.36, 16.43], [-3.73, 7.9, 16.62], [-2.82, 2.43, 16.98], [-6.58, 0.11, 17.12], [-2.73, 5.93, 17.2], [-4.39, 2.69, 17.22], [-1.96, 3.79, 17.23], [-5.57, 7.8, 17.83], [-2.18, 1.24, 17.91], [-4.73, 5.69, 18.07], [-6.78, 3.86, 18.33], [-1.39, 8.31, 18.5], [-5.95, 1.74, 18.58], [-1.61, 5.76, 19.18], [-7.13, 6.86, 19.18], [-0.84, 3.62, 19.21], [-4.94, 9.44, 19.29], [-0.76, 7.12, 19.42], [-7.79, 1.64, 19.79], [-5.73, 5.19, 19.98], [-1.67, 0.44, 20.04], [-2.52, 2.58, 20.34], [-5.22, 2.71, 20.5], [-4.8, 7.2, 20.69], [-4.91, 8.83, 20.8], [-1.07, 7.67, 20.94], [-7.62, 4.26, 21.06], [-3.78, 3.11, 21.2], [-3.89, 4.73, 21.31], [-3.48, 9.22, 21.49], [-6.17, 9.35, 21.66], [-6.92, 1.95, 21.96], [-2.97, 6.75, 22.02], [-0.8, 0.74, 22.21], [-7.94, 4.81, 22.57], [-3.75, 2.49, 22.71], [-7.85, 8.31, 22.79], [-1.56, 5.07, 22.81], [-7.08, 6.17, 22.82], [-2.63, 0.65, 23.42], [-7.3, 3.63, 23.5], [-1.91, 8.07, 23.66], [-4.03, 6.26, 23.9], [-6.42, 1.13, 24.05], [-3.16, 4.16, 24.09], [-6.76, 8.15, 24.83], [-4.3, 9.21, 24.75], [-5.98, 6.01, 24.9], [-2.17, 2.3, 24.91], [-5.86, 9.51, 24.97], [-4.93, 4.01, 25.41], [-2.86, 7.55, 25.6], [-6.76, 2.82, 25.63], [-7.6, 4.92, 26.14], [-2.33, 5.2, 25.86], [-1.8, 0.02, 26.18], [-1.98, 1.62, 26.38], [-6.05, 0.57, 26.46], [-4.65, 6.52, 26.73], [-1.0, 5.41, 26.84], [-1.05, 7.04, 27.02], [-0.51, 2.06, 26.93], [-3.2, 2.06, 27.37], [-3.88, 4.27, 27.44], [-15.92, 9.02, 27.47], [-5.77, 3.1, 27.93], [-4.95, 7.28, 28.17], [-1.42, 4.51, 28.12], [-4.99, 0.94, 28.34], [-6.48, 7.73, 28.3], [-3.95, 8.54, 28.31], [-7.74, 2.98, 28.88], [-4.53, 5.94, 29.15], [-7.05, 0.9, 29.07], [-12.35, 8.67, 7.27], [-14.97, 3.66, 7.45], [-11.81, 6.62, 7.59], [-15.74, 1.09, 8.37], [-13.28, 1.52, 8.05], [-14.49, 8.83, 8.14], [-10.44, 4.92, 8.07], [-14.66, 2.33, 8.3], [-13.7, 6.56, 8.48], [-11.5, 0.55, 8.85], [-15.43, 5.21, 8.91], [-8.36, 7.51, 8.91], [-11.02, 7.45, 9.42], [-10.57, 2.5, 9.42], [-10.59, 4.13, 9.47], [-14.72, 2.96, 9.84], [-13.35, 8.98, 9.97], [-9.54, 7.93, 9.96], [-9.8, 9.52, 10.18], [-9.19, 4.43, 10.33], [-11.9, 4.66, 10.31], [-12.72, 6.75, 10.83], [-8.67, 1.97, 10.73], [-14.54, 5.56, 10.99], [-13.61, 0.06, 11.46], [-9.34, 7.28, 11.44], [-13.51, 3.55, 11.57], [-15.18, 0.31, 11.62], [-12.72, 1.41, 11.62], [-8.41, 5.4, 12.24], [-13.07, 8.43, 12.38], [-15.49, 3.33, 12.51], [-9.61, 1.48, 12.74], [-12.17, 5.92, 12.91], [-8.88, 8.9, 12.98], [-12.39, 3.38, 13.59], [-9.96, 4.47, 13.59], [-11.62, 1.24, 13.62], [-15.71, 7.06, 13.7], [-11.53, 4.74, 13.83], [-10.72, 8.8, 14.2], [-8.55, 2.8, 14.39], [-12.55, 7.6, 14.44], [-13.29, 0.2, 14.75], [-8.04, 0.33, 14.91], [-15.57, 4.82, 15.1], [-15.69, 6.44, 15.21], [-11.85, 5.29, 15.35], [-10.45, 1.88, 15.47], [-14.55, 0.72, 15.61], [-14.67, 2.35, 15.72], [-14.25, 6.84, 15.9], [-9.0, 6.97, 16.07], [-9.85, 9.11, 16.37], [-13.74, 4.36, 16.43], [-11.68, 7.9, 16.62], [-10.76, 2.43, 16.98], [-14.53, 0.11, 17.12], [-10.68, 5.93, 17.2], [-12.34, 2.69, 17.22], [-9.9, 3.79, 17.23], [-13.51, 7.8, 17.83], [-10.13, 1.24, 17.91], [-12.68, 5.69, 18.07], [-14.73, 3.86, 18.33], [-9.34, 8.31, 18.5], [-13.9, 1.74, 18.58], [-9.56, 5.76, 19.18], [-15.08, 6.86, 19.18], [-8.79, 3.62, 19.21], [-12.89, 9.44, 19.29], [-8.7, 7.12, 19.42], [-15.74, 1.64, 19.79], [-13.67, 5.19, 19.98], [-9.62, 0.44, 20.04], [-10.47, 2.58, 20.34], [-13.16, 2.71, 20.5], [-12.75, 7.2, 20.69], [-12.86, 8.83, 20.8], [-9.02, 7.67, 20.94], [-15.57, 4.26, 21.06], [-11.73, 3.11, 21.2], [-11.84, 4.73, 21.31], [-11.42, 9.22, 21.49], [-14.12, 9.35, 21.66], [-14.86, 1.95, 21.96], [-10.91, 6.75, 22.02], [-8.75, 0.74, 22.21], [-15.88, 4.81, 22.57], [-11.7, 2.49, 22.71], [-15.8, 8.31, 22.79], [-9.51, 5.07, 22.81], [-15.02, 6.17, 22.82], [-10.58, 0.65, 23.42], [-15.25, 3.63, 23.5], [-9.85, 8.07, 23.66], [-11.96, 6.23, 23.87], [-14.36, 1.12, 24.02], [-11.08, 4.16, 24.15], [-14.76, 8.17, 24.83], [-12.26, 9.21, 24.72], [-13.9, 6.01, 24.85], [-10.15, 2.29, 24.97], [-13.82, 9.5, 24.94], [-12.88, 4.02, 25.44], [-10.81, 7.59, 25.65], [-14.67, 2.81, 25.59], [-15.53, 4.9, 26.13], [-10.31, 5.18, 26.0], [-9.71, 0.04, 26.17], [-9.96, 1.63, 26.44], [-14.02, 0.6, 26.43], [-12.71, 6.68, 26.54], [-8.95, 5.43, 26.92], [-8.98, 7.06, 27.0], [-8.47, 2.08, 26.99], [-11.15, 2.03, 27.49], [-11.92, 4.33, 27.55], [-7.99, 9.05, 27.5], [-13.75, 3.02, 27.93], [-12.8, 7.27, 28.09], [-9.26, 4.56, 28.25], [-12.97, 0.77, 28.31], [-14.21, 8.05, 28.34], [-11.73, 8.52, 28.1], [-15.65, 2.94, 28.83], [-12.51, 5.93, 28.92], [-15.18, 0.88, 29.06], [-0.9, 2.56, 50.33], [-14.14, 4.88, 50.33], [-15.47, 3.72, 49.15], [-2.22, 3.72, 49.15], [-0.9, 4.88, 47.98], [-14.14, 2.56, 47.98], [-14.2, 7.35, 47.48], [-0.85, 0.1, 47.48], [-2.28, 8.5, 46.29], [-15.52, 8.49, 46.29], [-14.1, 0.1, 45.1], [-0.95, 7.34, 45.11], [-0.9, 2.58, 44.71], [-14.15, 4.88, 44.71], [-15.47, 3.73, 43.53], [-2.22, 3.72, 43.53], [-0.9, 4.88, 42.34], [-14.14, 2.58, 42.34], [-14.2, 7.35, 41.93], [-0.85, 0.1, 41.93], [-2.28, 8.5, 40.75], [-15.52, 8.5, 40.74], [-14.09, 0.1, 39.56], [-0.95, 7.35, 39.56], [-0.9, 2.58, 39.15], [-14.15, 4.88, 39.15], [-15.47, 3.73, 37.96], [-2.22, 3.72, 37.96], [-0.9, 4.88, 36.78], [-14.14, 2.58, 36.78], [-14.29, 7.36, 36.42], [-0.84, 0.25, 36.14], [-2.24, 8.61, 34.96], [-15.47, 8.54, 35.12], [-13.92, 0.04, 34.0], [-0.86, 7.44, 33.84], [-1.48, 3.49, 33.3], [-14.03, 4.98, 33.64], [-15.49, 4.03, 32.45], [-2.23, 4.6, 31.63], [-0.32, 5.18, 30.79], [-3.52, 3.43, 30.32], [-6.2, 2.56, 50.33], [-3.55, 4.88, 50.33], [-4.87, 3.72, 49.15], [-7.52, 3.72, 49.15], [-6.2, 4.88, 47.98], [-3.54, 2.56, 47.98], [-3.6, 7.35, 47.48], [-6.15, 0.1, 47.48], [-7.58, 8.5, 46.29], [-4.93, 8.49, 46.29], [-3.5, 0.1, 45.1], [-6.25, 7.34, 45.11], [-6.2, 2.58, 44.71], [-3.55, 4.88, 44.71], [-4.87, 3.73, 43.53], [-7.52, 3.72, 43.53], [-6.2, 4.88, 42.34], [-3.55, 2.58, 42.34], [-3.6, 7.35, 41.93], [-6.15, 0.1, 41.93], [-7.57, 8.5, 40.75], [-4.93, 8.5, 40.74], [-3.5, 0.1, 39.56], [-6.25, 7.35, 39.56], [-6.2, 2.58, 39.15], [-3.55, 4.88, 39.15], [-4.87, 3.73, 37.96], [-7.52, 3.72, 37.96], [-6.2, 4.88, 36.78], [-3.55, 2.58, 36.78], [-3.59, 7.45, 36.1], [-6.08, 0.29, 36.12], [-7.54, 8.61, 35.08], [-4.9, 8.65, 34.93], [-3.43, 0.22, 33.74], [-6.27, 7.51, 33.79], [-5.3, 3.63, 33.21], [-3.44, 6.3, 31.95], [-4.75, 5.2, 30.63], [-7.12, 3.97, 32.49], [-6.88, 5.2, 30.68], [-8.46, 2.38, 31.66], [-11.49, 2.56, 50.33], [-8.85, 4.88, 50.33], [-10.17, 3.72, 49.15], [-12.82, 3.72, 49.15], [-11.49, 4.88, 47.98], [-8.84, 2.56, 47.98], [-8.9, 7.35, 47.48], [-11.45, 0.1, 47.48], [-12.87, 8.5, 46.29], [-10.22, 8.49, 46.29], [-8.8, 0.1, 45.1], [-11.55, 7.34, 45.11], [-11.5, 2.58, 44.71], [-8.85, 4.88, 44.71], [-10.17, 3.73, 43.53], [-12.82, 3.72, 43.53], [-11.5, 4.88, 42.34], [-8.85, 2.58, 42.34], [-8.9, 7.35, 41.93], [-11.44, 0.1, 41.93], [-12.87, 8.5, 40.75], [-10.22, 8.5, 40.74], [-8.8, 0.1, 39.56], [-11.55, 7.35, 39.56], [-11.5, 2.58, 39.15], [-8.85, 4.88, 39.15], [-10.17, 3.73, 37.96], [-12.82, 3.72, 37.96], [-11.5, 4.88, 36.78], [-8.85, 2.58, 36.78], [-8.69, 7.41, 36.41], [-11.52, 9.52, 36.54], [-12.82, 8.4, 35.31], [-10.18, 8.43, 35.32], [-8.94, 0.1, 34.02], [-11.48, 7.21, 34.18], [-11.38, 2.54, 33.78], [-8.69, 4.89, 33.66], [-9.96, 3.61, 32.56], [-12.71, 3.66, 32.55], [-11.32, 4.56, 31.22], [-14.28, 2.47, 31.62]], "relaxed_positions_A": [[-4.4, 8.67, 7.27], [-7.03, 3.66, 7.45], [-3.86, 6.62, 7.59], [-7.79, 1.09, 8.37], [-5.33, 1.52, 8.05], [-6.54, 8.83, 8.14], [-2.5, 4.92, 8.07], [-6.71, 2.33, 8.3], [-5.76, 6.56, 8.48], [-3.55, 0.55, 8.85], [-7.48, 5.21, 8.91], [-0.42, 7.51, 8.91], [-3.08, 7.45, 9.42], [-2.62, 2.5, 9.42], [-2.64, 4.13, 9.47], [-6.78, 2.96, 9.84], [-5.4, 8.98, 9.97], [-1.59, 7.93, 9.96], [-1.85, 9.52, 10.18], [-1.24, 4.43, 10.33], [-3.95, 4.66, 10.31], [-4.78, 6.75, 10.83], [-0.73, 1.97, 10.73], [-6.59, 5.56, 10.99], [-5.66, 0.06, 11.46], [-1.39, 7.28, 11.44], [-5.56, 3.55, 11.57], [-7.23, 0.31, 11.62], [-4.78, 1.41, 11.62], [-0.47, 5.4, 12.24], [-5.12, 8.43, 12.38], [-7.54, 3.33, 12.51], [-1.66, 1.48, 12.74], [-4.22, 5.92, 12.91], [-0.94, 8.9, 12.98], [-4.44, 3.38, 13.59], [-2.01, 4.47, 13.59], [-3.67, 1.24, 13.62], [-7.77, 7.06, 13.7], [-3.58, 4.74, 13.83], [-2.77, 8.8, 14.2], [-0.61, 2.8, 14.39], [-4.6, 7.6, 14.44], [-5.35, 0.2, 14.75], [-0.1, 0.33, 14.91], [-7.63, 4.82, 15.1], [-7.74, 6.44, 15.21], [-3.9, 5.29, 15.35], [-2.5, 1.88, 15.47], [-6.61, 0.72, 15.61], [-6.72, 2.35, 15.72], [-6.3, 6.84, 15.9], [-1.05, 6.97, 16.07], [-1.9, 9.11, 16.37], [-5.79, 4.36, 16.43], [-3.73, 7.9, 16.62], [-2.82, 2.43, 16.98], [-6.58, 0.11, 17.12], [-2.73, 5.93, 17.2], [-4.39, 2.69, 17.22], [-1.96, 3.79, 17.23], [-5.57, 7.8, 17.83], [-2.18, 1.24, 17.91], [-4.73, 5.69, 18.07], [-6.78, 3.86, 18.33], [-1.39, 8.31, 18.5], [-5.95, 1.74, 18.58], [-1.61, 5.76, 19.18], [-7.13, 6.86, 19.18], [-0.84, 3.62, 19.21], [-4.94, 9.44, 19.29], [-0.76, 7.12, 19.42], [-7.79, 1.64, 19.79], [-5.73, 5.19, 19.98], [-1.67, 0.44, 20.04], [-2.52, 2.58, 20.34], [-5.22, 2.71, 20.5], [-4.8, 7.2, 20.69], [-4.91, 8.83, 20.8], [-1.07, 7.67, 20.94], [-7.62, 4.26, 21.06], [-3.78, 3.11, 21.2], [-3.89, 4.73, 21.31], [-3.48, 9.22, 21.49], [-6.17, 9.35, 21.66], [-6.92, 1.95, 21.96], [-2.97, 6.75, 22.02], [-0.8, 0.74, 22.21], [-7.94, 4.81, 22.57], [-3.75, 2.49, 22.71], [-7.85, 8.31, 22.79], [-1.56, 5.07, 22.81], [-7.08, 6.17, 22.82], [-2.63, 0.65, 23.42], [-7.3, 3.63, 23.5], [-1.91, 8.07, 23.66], [-4.03, 6.26, 23.9], [-6.4, 1.14, 24.06], [-3.16, 4.16, 24.08], [-6.75, 8.16, 24.83], [-4.3, 9.22, 24.76], [-5.99, 6.02, 24.87], [-2.17, 2.3, 24.91], [-5.86, 9.51, 24.99], [-4.93, 4.01, 25.42], [-2.85, 7.55, 25.59], [-6.77, 2.83, 25.61], [-7.6, 4.93, 26.09], [-2.33, 5.2, 25.87], [-1.79, 0.02, 26.19], [-1.98, 1.63, 26.37], [-6.06, 0.57, 26.49], [-4.65, 6.54, 26.7], [-1.0, 5.42, 26.84], [-1.04, 7.04, 27.02], [-0.5, 2.07, 26.93], [-3.18, 2.09, 27.37], [-3.88, 4.28, 27.42], [-15.92, 9.03, 27.48], [-5.75, 3.16, 27.96], [-4.97, 7.3, 28.12], [-1.41, 4.52, 28.13], [-4.98, 0.99, 28.36], [-6.49, 7.66, 28.31], [-4.01, 8.58, 28.27], [-7.71, 3.02, 28.9], [-4.49, 5.99, 29.12], [-7.03, 0.92, 29.07], [-12.35, 8.67, 7.27], [-14.97, 3.66, 7.45], [-11.81, 6.62, 7.59], [-15.74, 1.09, 8.37], [-13.28, 1.52, 8.05], [-14.49, 8.83, 8.14], [-10.44, 4.92, 8.07], [-14.66, 2.33, 8.3], [-13.7, 6.56, 8.48], [-11.5, 0.55, 8.85], [-15.43, 5.21, 8.91], [-8.36, 7.51, 8.91], [-11.02, 7.45, 9.42], [-10.57, 2.5, 9.42], [-10.59, 4.13, 9.47], [-14.72, 2.96, 9.84], [-13.35, 8.98, 9.97], [-9.54, 7.93, 9.96], [-9.8, 9.52, 10.18], [-9.19, 4.43, 10.33], [-11.9, 4.66, 10.31], [-12.72, 6.75, 10.83], [-8.67, 1.97, 10.73], [-14.54, 5.56, 10.99], [-13.61, 0.06, 11.46], [-9.34, 7.28, 11.44], [-13.51, 3.55, 11.57], [-15.18, 0.31, 11.62], [-12.72, 1.41, 11.62], [-8.41, 5.4, 12.24], [-13.07, 8.43, 12.38], [-15.49, 3.33, 12.51], [-9.61, 1.48, 12.74], [-12.17, 5.92, 12.91], [-8.88, 8.9, 12.98], [-12.39, 3.38, 13.59], [-9.96, 4.47, 13.59], [-11.62, 1.24, 13.62], [-15.71, 7.06, 13.7], [-11.53, 4.74, 13.83], [-10.72, 8.8, 14.2], [-8.55, 2.8, 14.39], [-12.55, 7.6, 14.44], [-13.29, 0.2, 14.75], [-8.04, 0.33, 14.91], [-15.57, 4.82, 15.1], [-15.69, 6.44, 15.21], [-11.85, 5.29, 15.35], [-10.45, 1.88, 15.47], [-14.55, 0.72, 15.61], [-14.67, 2.35, 15.72], [-14.25, 6.84, 15.9], [-9.0, 6.97, 16.07], [-9.85, 9.11, 16.37], [-13.74, 4.36, 16.43], [-11.68, 7.9, 16.62], [-10.76, 2.43, 16.98], [-14.53, 0.11, 17.12], [-10.68, 5.93, 17.2], [-12.34, 2.69, 17.22], [-9.9, 3.79, 17.23], [-13.51, 7.8, 17.83], [-10.13, 1.24, 17.91], [-12.68, 5.69, 18.07], [-14.73, 3.86, 18.33], [-9.34, 8.31, 18.5], [-13.9, 1.74, 18.58], [-9.56, 5.76, 19.18], [-15.08, 6.86, 19.18], [-8.79, 3.62, 19.21], [-12.89, 9.44, 19.29], [-8.7, 7.12, 19.42], [-15.74, 1.64, 19.79], [-13.67, 5.19, 19.98], [-9.62, 0.44, 20.04], [-10.47, 2.58, 20.34], [-13.16, 2.71, 20.5], [-12.75, 7.2, 20.69], [-12.86, 8.83, 20.8], [-9.02, 7.67, 20.94], [-15.57, 4.26, 21.06], [-11.73, 3.11, 21.2], [-11.84, 4.73, 21.31], [-11.42, 9.22, 21.49], [-14.12, 9.35, 21.66], [-14.86, 1.95, 21.96], [-10.91, 6.75, 22.02], [-8.75, 0.74, 22.21], [-15.88, 4.81, 22.57], [-11.7, 2.49, 22.71], [-15.8, 8.31, 22.79], [-9.51, 5.07, 22.81], [-15.02, 6.17, 22.82], [-10.58, 0.65, 23.42], [-15.25, 3.63, 23.5], [-9.85, 8.07, 23.66], [-11.94, 6.23, 23.89], [-14.36, 1.12, 24.02], [-11.07, 4.16, 24.15], [-14.74, 8.16, 24.82], [-12.26, 9.22, 24.73], [-13.9, 6.01, 24.83], [-10.14, 2.29, 24.97], [-13.81, 9.5, 24.95], [-12.88, 4.02, 25.42], [-10.81, 7.59, 25.66], [-14.68, 2.81, 25.59], [-15.52, 4.91, 26.14], [-10.31, 5.16, 26.03], [-9.69, 0.04, 26.22], [-9.94, 1.64, 26.46], [-14.02, 0.6, 26.43], [-12.71, 6.64, 26.56], [-8.93, 5.44, 26.91], [-8.98, 7.07, 26.97], [-8.46, 2.1, 27.01], [-11.14, 2.05, 27.49], [-11.98, 4.35, 27.52], [-7.98, 9.03, 27.55], [-13.75, 3.03, 27.91], [-12.81, 7.26, 28.1], [-9.15, 4.61, 28.28], [-12.97, 0.77, 28.31], [-14.21, 8.04, 28.34], [-11.74, 8.51, 28.06], [-15.65, 2.97, 28.82], [-12.51, 5.92, 28.94], [-15.15, 0.9, 29.03], [-0.83, 2.59, 50.34], [-14.07, 4.91, 50.34], [-15.4, 3.75, 49.16], [-2.15, 3.75, 49.17], [-0.83, 4.91, 47.99], [-14.07, 2.58, 48.0], [-14.13, 7.38, 47.5], [-0.78, 0.12, 47.5], [-2.21, 8.52, 46.31], [-15.45, 8.52, 46.31], [-14.03, 0.13, 45.12], [-0.88, 7.36, 45.13], [-0.83, 2.6, 44.73], [-14.08, 4.9, 44.73], [-15.4, 3.75, 43.55], [-2.15, 3.75, 43.54], [-0.83, 4.9, 42.36], [-14.08, 2.6, 42.36], [-14.13, 7.37, 41.95], [-0.78, 0.13, 41.95], [-2.21, 8.53, 40.76], [-15.45, 8.52, 40.76], [-14.03, 0.13, 39.58], [-0.88, 7.37, 39.58], [-0.83, 2.6, 39.17], [-14.08, 4.9, 39.17], [-15.4, 3.75, 37.98], [-2.15, 3.75, 37.98], [-0.83, 4.9, 36.8], [-14.08, 2.6, 36.8], [-14.25, 7.37, 36.45], [-0.83, 0.23, 36.19], [-2.22, 8.58, 34.99], [-15.45, 8.56, 35.15], [-13.89, 0.08, 34.05], [-0.82, 7.45, 33.86], [-1.45, 3.43, 33.33], [-14.06, 5.01, 33.67], [-15.5, 4.05, 32.46], [-2.25, 4.55, 31.7], [-0.39, 5.18, 30.82], [-3.59, 3.42, 30.43], [-6.13, 2.59, 50.34], [-3.48, 4.91, 50.34], [-4.8, 3.75, 49.16], [-7.45, 3.75, 49.17], [-6.13, 4.91, 47.99], [-3.48, 2.58, 48.0], [-3.53, 7.38, 47.5], [-6.08, 0.12, 47.5], [-7.51, 8.52, 46.31], [-4.86, 8.52, 46.31], [-3.43, 0.13, 45.12], [-6.18, 7.36, 45.13], [-6.13, 2.6, 44.73], [-3.48, 4.9, 44.73], [-4.8, 3.75, 43.55], [-7.45, 3.75, 43.54], [-6.13, 4.9, 42.36], [-3.48, 2.6, 42.36], [-3.53, 7.37, 41.95], [-6.08, 0.13, 41.95], [-7.51, 8.53, 40.76], [-4.86, 8.52, 40.76], [-3.43, 0.13, 39.58], [-6.18, 7.37, 39.58], [-6.13, 2.6, 39.17], [-3.48, 4.9, 39.17], [-4.8, 3.75, 37.98], [-7.45, 3.75, 37.98], [-6.13, 4.9, 36.8], [-3.48, 2.6, 36.8], [-3.53, 7.39, 36.14], [-6.03, 0.21, 36.25], [-7.51, 8.57, 35.18], [-4.87, 8.59, 35.01], [-3.44, 0.19, 33.8], [-6.25, 7.46, 33.88], [-5.52, 3.08, 33.52], [-3.52, 6.2, 32.09], [-4.71, 5.28, 30.57], [-7.11, 3.82, 32.61], [-6.78, 5.16, 30.85], [-8.55, 2.4, 31.62], [-11.42, 2.59, 50.34], [-8.78, 4.91, 50.34], [-10.1, 3.75, 49.16], [-12.75, 3.75, 49.17], [-11.42, 4.91, 47.99], [-8.77, 2.58, 48.0], [-8.83, 7.38, 47.5], [-11.38, 0.12, 47.5], [-12.8, 8.52, 46.31], [-10.16, 8.52, 46.31], [-8.73, 0.13, 45.12], [-11.48, 7.36, 45.13], [-11.43, 2.6, 44.73], [-8.78, 4.9, 44.73], [-10.1, 3.75, 43.55], [-12.75, 3.75, 43.54], [-11.43, 4.9, 42.36], [-8.78, 2.6, 42.36], [-8.83, 7.37, 41.95], [-11.38, 0.13, 41.95], [-12.8, 8.53, 40.76], [-10.15, 8.52, 40.76], [-8.73, 0.13, 39.58], [-11.48, 7.37, 39.58], [-11.43, 2.6, 39.17], [-8.78, 4.9, 39.17], [-10.1, 3.75, 37.98], [-12.75, 3.75, 37.98], [-11.43, 4.9, 36.8], [-8.78, 2.6, 36.8], [-8.71, 7.37, 36.47], [-11.49, 9.54, 36.57], [-12.8, 8.43, 35.33], [-10.15, 8.44, 35.35], [-8.85, 0.11, 34.09], [-11.47, 7.25, 34.18], [-11.4, 2.58, 33.8], [-8.67, 4.9, 33.69], [-9.98, 3.66, 32.6], [-12.72, 3.72, 32.59], [-11.34, 4.64, 31.27], [-14.24, 2.52, 31.62]], "largest_force_eV_per_A": 0.044}, "notes_on_the_results": {"warnings": ["Y₂SiO₅'s bare levels, and so the dipole, are those of its partly filled plane, and may be far from a real surface's. So may the line-up, where the crystals hardly bond.", "The joined cell has rearranged, moving an atom of Si in SiS₂ by 2.4 Å, and another search could end elsewhere."]}, "run_times": ["structure search with the learned potential PET-MAD and D3 (382 atoms): 3,349 s on 16 vCPUs (AMD EPYC).", "r²SCAN+rVV10 potentials and edges of a bulk crystal in our DFT code, 2 runs (6 to 32 atoms): 4 to 22 s each on 16 vCPUs (AMD EPYC, Intel Xeon).", "HSE06 band edges of a bulk crystal in our DFT code (32 atoms): 7 s on 60 vCPUs (AMD EPYC).", "HSE06 band edges of a bulk crystal in our DFT code (6 atoms): 7 s on 16 vCPUs (AMD EPYC).", "r²SCAN+rVV10 relaxation of a slab in our DFT code, 3 runs (126 to 382 atoms): 312 to 1,623 s each on 16 vCPUs (Intel Xeon).", "r²SCAN+rVV10 single point of a slab in our DFT code, 3 runs (126 to 382 atoms): 105 to 722 s each on 16 vCPUs (AMD EPYC, Intel Xeon)."]}